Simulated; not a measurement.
{"material": "Pmc2₁ InGaN₂(110) [wurtzite (10-10)] on Pnma TaVO₅(100)", "family": "junctions of semiconductors and insulators", "design": {"substrate": "TaVO5", "film": "InGaN2", "fit": 1}, "method": "One abrupt interface between two stoichiometric slabs in vacuum, at 0 K, with the film strained to the substrate. Indices are on the axes of each space group's standard setting. Each crystal was relaxed beforehand in r²SCAN+rVV10 in VASP. The learned potential PET-MAD ranked its faces and endings, and with D3 chose the arrangement, and but for magnetic metals and some other magnets set the film's thinning and inner displacements and each slab's far face, which DFT holds as they are. r²SCAN+rVV10 in our DFT code (PAW, 480 eV, dipole correction) relaxed up to 6 Å on each side of the interface, and the same atoms of each slab alone, for up to three pairs of endings. The values are those of the pair with the highest work of separation less the cost of its two cuts, which is the potential's less what the bare slabs gain in DFT. Band edges are those of the unstrained bulk crystals in HSE06, plus any spin–orbit shift from r²SCAN in VASP, lined up by the atoms' potentials in each slab's middle, and followed to the interface along any field there.", "check_against_measurements": {"summary": "The valence offsets were compared with published measurements on 103 pairs, whatever face was measured, and the conduction offsets on 40, many of them derived from measured gaps. They were 0.91 and 0.93 eV off (root mean square). Half of the valence offsets were within 0.38 eV, but 19 missed by over 1 eV, and the worst by 3.9 eV. Sorted afterwards, those with a face that is said to be made neutral by a partly filled plane, or with a warning of a field, did no better than predicting no change, and those with a gap of over 6 eV were about 1.2 eV off. The work and the dipole are unchecked. About a fifth of the library was added after this comparison: most of its magnets, ordered alloys and semimetals, every crystal of over 24 atoms, and those with Pr, Nd or a noble gas.", "properties": {"valence offset": {"bar": "missed, with a mean error in a change of 0.92 eV, against a bar of 0.35 and 1.76 for predicting no change", "least_change_taken_as_resolved": "0.95 eV"}, "conduction offset": {"bar": "missed, with a mean error in a change of 0.70 eV, against a bar of 0.35 and 1.42 for predicting no change", "least_change_taken_as_resolved": "0.95 eV"}}}, "warnings": ["Only those faces of TaVO₅ that have small cells were tried, so it may have one of lower energy.", "InGaN₂ is a small ordered cell, which stands for a crystal whose mixed atoms are usually disordered. Its gap and band edges may differ from a random one's by a few tenths of an eV.", "Nothing tests how far the two crystals would react in time, or whether this interface could be grown. Other faces, endings or oxygen contents can give very different values."], "caution": "Some of these results are doubtful; see the notes after them.", "substrate": {"formula": "TaVO5", "space_group": "Pnma", "lattice_lengths_A": [11.886, 5.54, 6.951], "face": "(100)", "cells_in_the_ending": 1, "outer_planes_before_relaxing": "O, V at 1.7 Å, O₂ at 2.1 Å, TaO at 2.7 Å", "on_the_relaxed_bare_face": "each element's outermost atom lies at a depth of 0.0 Å for O, 1.5 Å for V and 2.8 Å for Ta", "hse06_gap_eV": 3.5, "r2scan_rvv10_gap_without_spin_orbit_coupling_eV": 2.52, "spin_orbit_coupling_included": true, "bare_ionisation_energy_eV": 9.42, "bare_electron_affinity_eV": 5.92}, "film": {"formula": "InGaN2", "space_group": "Pmc2_1", "lattice_lengths_A": [3.341, 5.848, 5.45], "face": "(110)", "cells_in_the_ending": 1, "outer_planes_before_relaxing": "InGaN₂, InGaN₂ at 1.0 Å, InGaN₂ at 3.0 Å", "on_the_relaxed_bare_face": "each element's outermost atom lies at a depth of 0.0 Å for N, 0.1 Å for In and 0.3 Å for Ga", "note": "The lattice lengths are the unstrained crystal's, and the bare levels the strained film's.", "hse06_gap_eV": 1.59, "r2scan_rvv10_gap_without_spin_orbit_coupling_eV": 0.82, "spin_orbit_coupling_included": true, "bare_ionisation_energy_eV": 5.93, "bare_electron_affinity_eV": 4.33}, "fit": "1 cell of InGaN₂(110) on 1 of TaVO₅(100), with [001] along [010], in 38.5 Å² and 120 atoms; the film is strained by +3.2% and +1.7% in the plane and −1.9% along its normal", "values": {"valence_offset_eV": 2.66, "conduction_offset_eV": 0.76, "work_of_separation_J_per_m2": 0.47, "shortest_distance_across_A": 1.97, "interface_dipole_eV": -0.83, "alignment": "staggered (type II), with the lower conduction edge in TaVO₅ and the higher valence edge in InGaN₂"}, "standard_errors": {"valence_offset_eV": 0.2, "conduction_offset_eV": 0.2, "interface_dipole_eV": 0.2}, "definitions": {"valence_offset_eV": "The film's valence edge less the substrate's.", "conduction_offset_eV": "The film's conduction edge less the substrate's.", "work_of_separation_J_per_m2": "The energy to part the interface into two relaxed slabs, with the film still strained.", "shortest_distance_across_A": "The shortest distance between an atom of the substrate and one of the film.", "interface_dipole_eV": "How far joining raises the film's levels against the substrate's, from where a common vacuum level puts them.", "standard_errors": "Rough allowances for tied endings, a field in a slab, charge in r²SCAN's bands or a semimetal's gap on the k-mesh. They aren't statistical, and leave out the method's own error."}, "search": ["the learned potential PET-MAD, with D3's dispersion, relaxed 32 placings, and has a work of separation of 0.68 J/m² for this one", "TaVO₅ ends, before relaxing and in one cell of its face, in O, V at 1.7 Å, O₂ at 2.1 Å, TaO at 2.7 Å", "InGaN₂ ends, before relaxing and in one cell of its face, in InGaN₂, InGaN₂ at 1.0 Å, InGaN₂ at 3.0 Å", "InGaN₂'s indices are on its ordered cell's axes, and its (110) is the (10-10) face of its parent wurtzite"], "other_endings": [], "bonding": "shortest distance across 1.97 Å (Ga–O, the film's atom first); contacts within 1.17 times their covalent radii and 0.7 Å of both atoms' shortest: Ga–O 2.6 per nm² at 1.97 Å", "structure": {"cell_A": [[5.54, 0.0, 0.0], [0.0, 6.951, 0.0], [0.0, 0.0, 60.48]], "symbols": "O V O O O Ta O O Ta O O O V O O V O O O Ta O O Ta O O O V O O V O O O Ta O O Ta O O O V O O V O O O Ta O O Ta O O O V O N In Ga N N Ga In N N In Ga N N Ga In N N In Ga N N Ga In N N In Ga N N Ga In N N In Ga N N Ga In N N In Ga N N Ga In N N In Ga N N Ga In N N In Ga N N Ga In N", "substrate_atoms": 56, "positions_from_the_learned_potential_A": [[4.16, 6.66, 6.86], [4.14, 0.3, 8.32], [0.03, 1.33, 8.55], [2.7, 1.31, 8.52], [4.15, 5.91, 9.49], [1.38, 2.15, 9.63], [0.05, 3.51, 10.05], [2.74, 3.49, 10.03], [4.15, 4.49, 10.78], [1.39, 1.11, 11.13], [5.53, 5.71, 11.79], [2.74, 5.68, 11.78], [1.38, 6.56, 12.1], [4.15, 3.55, 12.57], [1.38, 0.18, 13.69], [4.15, 3.28, 14.28], [0.01, 2.4, 14.66], [2.76, 2.4, 14.66], [4.15, 4.74, 15.16], [1.38, 1.1, 15.42], [0.0, 0.0, 16.11], [2.77, 0.0, 16.11], [4.15, 5.85, 16.81], [1.38, 2.21, 17.07], [5.53, 4.56, 17.56], [2.78, 4.56, 17.56], [1.38, 3.67, 17.95], [4.15, 6.77, 18.54], [1.38, 3.3, 19.63], [4.15, 0.19, 20.22], [0.01, 1.08, 20.61], [2.76, 1.08, 20.61], [4.15, 5.68, 21.1], [1.38, 2.38, 21.36], [0.0, 3.48, 22.06], [2.77, 3.48, 22.06], [4.15, 4.57, 22.75], [1.38, 1.27, 23.01], [5.53, 5.87, 23.51], [2.78, 5.87, 23.51], [1.38, 6.76, 23.89], [4.15, 3.65, 24.48], [1.36, 0.12, 25.64], [4.02, 3.18, 26.08], [5.29, 2.19, 26.52], [2.55, 2.43, 26.35], [4.08, 4.73, 26.99], [1.32, 1.09, 27.31], [0.0, 0.01, 28.19], [2.84, 0.23, 28.1], [4.08, 5.76, 28.5], [1.28, 2.56, 28.68], [5.29, 4.75, 29.65], [2.6, 4.94, 29.51], [1.25, 3.86, 29.78], [1.38, 3.25, 31.3], [1.52, 2.76, 53.54], [5.01, 2.82, 53.5], [5.03, 6.37, 53.33], [1.28, 6.48, 53.62], [4.06, 1.01, 52.89], [2.07, 1.08, 52.82], [2.09, 4.68, 52.87], [4.27, 4.71, 52.74], [1.55, 1.03, 50.84], [4.9, 1.11, 50.8], [4.91, 4.65, 50.79], [1.32, 4.75, 50.79], [4.09, 6.24, 50.01], [2.11, 6.32, 49.93], [2.1, 2.93, 49.95], [4.31, 2.99, 49.9], [1.55, 6.27, 48.04], [4.9, 6.33, 48.01], [4.9, 2.93, 48.0], [1.33, 3.02, 47.94], [4.1, 4.51, 47.16], [2.13, 4.6, 47.09], [2.13, 1.2, 47.08], [4.32, 1.26, 47.06], [1.55, 4.56, 45.19], [4.9, 4.62, 45.17], [4.9, 1.22, 45.16], [1.33, 1.31, 45.09], [4.1, 2.8, 44.31], [2.13, 2.89, 44.24], [2.13, 6.44, 44.23], [4.32, 6.5, 44.21], [1.55, 2.85, 42.34], [4.9, 2.91, 42.32], [4.9, 6.46, 42.31], [1.33, 6.55, 42.24], [4.1, 1.09, 41.46], [2.13, 1.18, 41.4], [2.13, 4.73, 41.38], [4.32, 4.79, 41.36], [1.55, 1.14, 39.5], [4.9, 1.2, 39.48], [4.9, 4.75, 39.46], [1.33, 4.84, 39.4], [4.1, 6.33, 38.62], [2.13, 6.42, 38.55], [2.13, 3.02, 38.54], [4.32, 3.08, 38.52], [1.55, 6.37, 36.67], [4.88, 6.42, 36.59], [4.88, 3.04, 36.61], [1.32, 3.12, 36.56], [4.09, 4.6, 35.77], [2.13, 4.7, 35.75], [2.13, 1.31, 35.72], [4.32, 1.37, 35.73], [1.49, 4.66, 33.87], [4.84, 4.66, 33.67], [4.84, 1.32, 33.74], [1.27, 1.38, 33.7], [4.01, 2.86, 33.0], [2.17, 2.99, 33.06], [2.2, 6.52, 33.07], [4.26, 6.59, 33.02]], "relaxed_positions_A": [[4.16, 6.66, 6.86], [4.14, 0.3, 8.32], [0.03, 1.33, 8.55], [2.7, 1.31, 8.52], [4.15, 5.91, 9.49], [1.38, 2.15, 9.63], [0.05, 3.51, 10.05], [2.74, 3.49, 10.03], [4.15, 4.49, 10.78], [1.39, 1.11, 11.13], [5.53, 5.71, 11.79], [2.74, 5.68, 11.78], [1.38, 6.56, 12.1], [4.15, 3.55, 12.57], [1.38, 0.18, 13.69], [4.15, 3.28, 14.28], [0.01, 2.4, 14.66], [2.76, 2.4, 14.66], [4.15, 4.74, 15.16], [1.38, 1.1, 15.42], [0.0, 0.0, 16.11], [2.77, 0.0, 16.11], [4.15, 5.85, 16.81], [1.38, 2.21, 17.07], [5.53, 4.56, 17.56], [2.78, 4.56, 17.56], [1.38, 3.67, 17.95], [4.15, 6.77, 18.54], [1.38, 3.3, 19.63], [4.15, 0.19, 20.22], [0.01, 1.08, 20.61], [2.76, 1.08, 20.61], [4.15, 5.68, 21.1], [1.38, 2.38, 21.36], [0.0, 3.48, 22.06], [2.77, 3.48, 22.06], [4.15, 4.57, 22.75], [1.38, 1.27, 23.01], [5.53, 5.87, 23.51], [2.78, 5.87, 23.51], [1.38, 6.76, 23.89], [4.15, 3.65, 24.48], [1.36, 0.12, 25.62], [4.03, 3.16, 26.1], [5.3, 2.17, 26.5], [2.56, 2.41, 26.35], [4.09, 4.7, 27.04], [1.32, 1.07, 27.33], [0.01, -0.02, 28.17], [2.83, 0.2, 28.08], [4.08, 5.74, 28.54], [1.29, 2.5, 28.68], [5.3, 4.73, 29.67], [2.6, 4.91, 29.53], [1.26, 3.83, 29.8], [1.38, 3.23, 31.31], [1.5, 2.76, 53.52], [4.99, 2.82, 53.48], [5.01, 6.37, 53.31], [1.27, 6.48, 53.6], [4.04, 1.0, 52.87], [2.06, 1.07, 52.8], [2.07, 4.68, 52.85], [4.26, 4.7, 52.72], [1.54, 1.02, 50.83], [4.89, 1.11, 50.79], [4.9, 4.65, 50.78], [1.31, 4.75, 50.78], [4.08, 6.24, 49.99], [2.1, 6.31, 49.92], [2.09, 2.93, 49.94], [4.3, 2.99, 49.89], [1.54, 6.27, 48.02], [4.88, 6.33, 48.0], [4.89, 2.93, 47.99], [1.32, 3.01, 47.92], [4.09, 4.51, 47.14], [2.12, 4.6, 47.07], [2.11, 1.2, 47.06], [4.31, 1.26, 47.04], [1.54, 4.56, 45.17], [4.88, 4.62, 45.15], [4.89, 1.22, 45.14], [1.32, 1.3, 45.07], [4.09, 2.8, 44.29], [2.12, 2.89, 44.23], [2.11, 6.44, 44.21], [4.31, 6.5, 44.19], [1.54, 2.85, 42.33], [4.88, 2.91, 42.3], [4.89, 6.46, 42.29], [1.32, 6.54, 42.23], [4.09, 1.09, 41.45], [2.12, 1.18, 41.38], [2.11, 4.73, 41.37], [4.31, 4.79, 41.35], [1.54, 1.14, 39.48], [4.88, 1.2, 39.46], [4.89, 4.75, 39.45], [1.32, 4.83, 39.38], [4.09, 6.33, 38.6], [2.12, 6.42, 38.54], [2.11, 3.02, 38.52], [4.31, 3.08, 38.5], [1.53, 6.37, 36.65], [4.87, 6.41, 36.59], [4.88, 3.03, 36.6], [1.31, 3.12, 36.54], [4.09, 4.6, 35.74], [2.13, 4.7, 35.74], [2.12, 1.3, 35.72], [4.31, 1.37, 35.7], [1.49, 4.66, 33.85], [4.86, 4.67, 33.66], [4.84, 1.31, 33.72], [1.28, 1.37, 33.69], [4.03, 2.86, 32.97], [2.17, 2.99, 33.1], [2.21, 6.52, 33.04], [4.27, 6.59, 32.95]], "largest_force_eV_per_A": 0.046}, "notes_on_the_results": {"warnings": ["In r²SCAN's narrower gaps the two crystals' bands overlap, so charge that passes between them may make the offsets too small."]}, "run_times": ["structure search with the learned potential PET-MAD and D3 (120 atoms): 407 s on 16 vCPUs (AMD EPYC).", "r²SCAN+rVV10 potentials and edges of a bulk crystal in our DFT code, 2 runs (8 to 28 atoms): 4 to 12 s each on 16 vCPUs (AMD EPYC, Intel Xeon).", "HSE06 band edges of a bulk crystal in our DFT code (28 atoms): 8 s on 60 vCPUs (AMD EPYC).", "HSE06 band edges of a bulk crystal in our DFT code (8 atoms): 22 s on 16 vCPUs (AMD EPYC).", "r²SCAN+rVV10 relaxation of a slab in our DFT code, 3 runs (56 to 120 atoms): 42 to 496 s each on 16 vCPUs (AMD EPYC, Intel Xeon).", "r²SCAN+rVV10 single point of a slab in our DFT code, 3 runs (56 to 120 atoms): 29 to 176 s each on 16 vCPUs (AMD EPYC)."]}